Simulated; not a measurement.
{"formula": "Fr2H2Se", "space_group": "C2/c", "property": "Bader charges", "method": {"name": "r²SCAN+rVV10, with Bader's analysis of the density", "program": "our DFT code", "known_error": "In our tests on over 100 crystals, our DFT code's and VASP's mean charges of an element differed by 0.01 e in the median, and by about 0.3 e at most, in perchlorates, where our DFT code's match a calculation with all the electrons."}, "notes": ["A Bader charge is not an oxidation state: in a salt it's usually smaller, and in an alloy it also counts how the atoms share the space.", "Our own script averages the atoms' charges, and gives any maximum of the density on a bond between two like atoms of a non-metal or metalloid to those atoms.", "The values leave out spin–orbit coupling.", "The remaining notes are on the crystal's structure and ground state.", "Nearly all the compounds of Fr from which the hull is built are copies of like elements' compounds, so a missing competing phase is likelier than usual.", "The gap in r²SCAN+rVV10 is typically 20 to 30% too narrow, by our tests."], "values": {"mean_charges_e": {"Fr": 0.75, "H": -0.02, "Se": -1.45}, "mean_basin_volumes_Å3": {"Fr": 43.2, "H": 9.6, "Se": 47.4}}, "structure": {"cell": {"a": 10.511, "b": 5.973, "c": 10.419, "beta": 110.67}, "sites": [["Fr", "8f", 0.126, 0.2376, 0.1263], ["H", "8f", 0.225, 0.2945, 0.4816], ["Se", "4e", 0, 0.7317, 0.25]], "relaxed_in": "r²SCAN+rVV10", "starting_structure": "a guess, made by putting other elements into another crystal's structure, with its cell estimated from like compounds, by learned potentials and a fit to DFT's volumes"}, "ground_state": {"method": "r²SCAN+rVV10", "program": "our DFT code", "energy_above_hull_meV_per_atom": 0, "magnetic_order": "none"}, "run_times": {"this_property": ["Our DFT code, r²SCAN+rVV10 single point with Bader charges (10 atoms, 147 k-points): 14 s on 16 vCPUs (Intel Xeon)."]}}